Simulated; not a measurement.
{"series": "On NiCl₂(10-14), one Ni atom takes 1 of a neutral base", "what_changes": "the ligand", "about": "These values are gathered from the members' own records, and the series may have further members that aren't given here. A pair of members is compared in the methods that have both. The methods disagree on it if two put it in opposite orders, each by more than any stated margin, and it's otherwise too close to tell if one is within that margin. Signs are counted likewise. A percentage is null where the mean size is within the margin. Agreement between methods doesn't show that they're right.", "quantities": [{"quantity": "the energy to take up the last ligand, in eV", "methods_and_checks": ["A model of a step in thermal atomic layer etching. Materials and reagents are varied systematically, so this pair needn't be a known or workable etch. Each value is the energy of its equation's right side less the left, so a large positive one is a very unfavourable step. What isn't in square brackets is a gas. Each gas is the one written molecule, though some would condense or form dimers, as those of Al and Ga do strongly. Plane-wave PAW DFT, with no zero-point terms. Learned potentials proposed the structures, r²SCAN+rVV10 converged them, and any other method is a single point on those. RPBE has no dispersion term, so can put a state that dispersion binds, as it does a large adsorbed molecule, far too high. This sort of step hasn't been checked against measurements on surfaces. With two or more ligands on the atom, one search alone can miss a far lower form. "], "members": [{"member": "CH₃CN", "note": "[surface] + CH₃CN → [Ni with 1 CH₃CN].", "r²SCAN+rVV10": -0.91, "HSE06-D3(BJ)": -0.8, "rev-vdW-DF2": -0.8, "RPBE": -0.36, "ωB97M-V": -0.83}, {"member": "CNCH₃", "note": "[surface] + CNCH₃ → [Ni with 1 CNCH₃].", "r²SCAN+rVV10": -1.2, "HSE06-D3(BJ)": -1.04, "rev-vdW-DF2": -1.17, "RPBE": -0.75, "ωB97M-V": -0.99}, {"member": "CO", "note": "[surface] + CO → [Ni with 1 CO].", "r²SCAN+rVV10": -0.76, "HSE06-D3(BJ)": -0.54, "rev-vdW-DF2": -0.78, "RPBE": -0.38, "ωB97M-V": -0.44}, {"member": "DME", "note": "[surface] + DME → [Ni with 1 DME]. DME is 1,2-dimethoxyethane.", "r²SCAN+rVV10": -1.24, "HSE06-D3(BJ)": -1.03, "rev-vdW-DF2": -0.95, "RPBE": 0.32, "ωB97M-V": -1.37}, {"member": "NH₃", "note": "[surface] + NH₃ → [Ni with 1 NH₃].", "r²SCAN+rVV10": -1.27, "HSE06-D3(BJ)": -1.18, "rev-vdW-DF2": -1.14, "RPBE": -0.71, "ωB97M-V": -1.24}, {"member": "NMe₃", "note": "[surface] + NMe₃ → [Ni with 1 NMe₃]. NMe₃ is trimethylamine.", "r²SCAN+rVV10": -1.29, "HSE06-D3(BJ)": -1.17, "rev-vdW-DF2": -1.16, "RPBE": -0.29, "ωB97M-V": -1.33}, {"member": "N₂H₄", "note": "[surface] + N₂H₄ → [Ni with 1 N₂H₄]. With 1 N₂H₄, 1 of the surface's own Cl has gone to a new site, and that state's energy includes this, on which the methods can differ much.", "r²SCAN+rVV10": -1.5, "HSE06-D3(BJ)": -1.34, "rev-vdW-DF2": -1.33, "RPBE": -0.5}, {"member": "PEt₃", "note": "[surface] + PEt₃ → [Ni with 1 PEt₃]. PEt₃ is triethylphosphine. rev-vdW-DF2 is less sure here. Its own record lists a doubt.", "r²SCAN+rVV10": -1.84, "HSE06-D3(BJ)": -1.8, "rev-vdW-DF2": -1.78, "RPBE": -0.65}, {"member": "PF₃", "note": "[surface] + PF₃ → [Ni with 1 PF₃].", "r²SCAN+rVV10": -0.83, "HSE06-D3(BJ)": -0.65, "rev-vdW-DF2": -0.69, "RPBE": -0.14, "ωB97M-V": -0.57}, {"member": "PMe₃", "note": "[surface] + PMe₃ → [Ni with 1 PMe₃]. PMe₃ is trimethylphosphine. rev-vdW-DF2 is less sure here. Its own record lists a doubt.", "r²SCAN+rVV10": -1.64, "HSE06-D3(BJ)": -1.58, "rev-vdW-DF2": -1.59, "RPBE": -0.79, "ωB97M-V": -1.53}, {"member": "SMe₂", "note": "[surface] + SMe₂ → [Ni with 1 SMe₂]. SMe₂ is dimethyl sulfide.", "r²SCAN+rVV10": -1.2, "HSE06-D3(BJ)": -1.12, "rev-vdW-DF2": -1.15, "RPBE": -0.39, "ωB97M-V": -1.13}, {"member": "THF", "note": "[surface] + THF → [Ni with 1 THF]. THF is tetrahydrofuran.", "r²SCAN+rVV10": -1.1, "HSE06-D3(BJ)": -1.0, "rev-vdW-DF2": -0.92, "RPBE": -0.14, "ωB97M-V": -1.16}, {"member": "TMEDA", "note": "[surface] + TMEDA → [Ni with 1 TMEDA]. TMEDA is tetramethylethylenediamine.", "r²SCAN+rVV10": -1.88, "HSE06-D3(BJ)": -1.69, "rev-vdW-DF2": -1.66, "RPBE": -0.04, "ωB97M-V": -2.01}, {"member": "dmpe", "note": "[surface] + dmpe → [Ni with 1 dmpe]. dmpe is 1,2-bis(dimethylphosphino)ethane.", "r²SCAN+rVV10": -2.76, "HSE06-D3(BJ)": -2.67, "rev-vdW-DF2": -2.68, "RPBE": -1.15, "ωB97M-V": -2.61}, {"member": "en", "note": "[surface] + en → [Ni with 1 en]. en is ethylenediamine.", "r²SCAN+rVV10": -2.23, "HSE06-D3(BJ)": -2.07, "rev-vdW-DF2": -1.99, "RPBE": -0.98, "ωB97M-V": -2.23}, {"member": "py", "note": "[surface] + pyridine → [Ni with 1 py]. py is pyridine.", "r²SCAN+rVV10": -1.44, "HSE06-D3(BJ)": -1.35, "rev-vdW-DF2": -1.3, "RPBE": -0.61, "ωB97M-V": -1.42}], "agreement": {"margin": 0.03, "all methods but RPBE": {"on_each_member's_sign": {"agree": 16, "disagree": 0}, "on_each_pair's_order": {"agree": 103, "disagree": 7, "too_close_to_tell": 10}}, "all methods": {"on_each_member's_sign": {"agree": 15, "disagree": 1}, "on_each_pair's_order": {"agree": 75, "disagree": 39, "too_close_to_tell": 6}}, "HSE06-D3(BJ) against r²SCAN+rVV10": {"on_each_member's_sign": {"agree": 16, "disagree": 0}, "on_each_pair's_order": {"agree": 112, "disagree": 2, "too_close_to_tell": 6}, "mean_difference": 0.129, "mean_absolute_difference_as_percent_of_the_mean_size": 8.9, "mean_absolute_difference_in_changes_between_members_as_percent_of_their_mean_size": 10.9}, "rev-vdW-DF2 against r²SCAN+rVV10": {"on_each_member's_sign": {"agree": 16, "disagree": 0}, "on_each_pair's_order": {"agree": 106, "disagree": 4, "too_close_to_tell": 10}, "mean_difference": 0.125, "mean_absolute_difference_as_percent_of_the_mean_size": 8.8, "mean_absolute_difference_in_changes_between_members_as_percent_of_their_mean_size": 16.4}, "ωB97M-V against r²SCAN+rVV10": {"on_each_member's_sign": {"agree": 14, "disagree": 0}, "on_each_pair's_order": {"agree": 85, "disagree": 2, "too_close_to_tell": 4}, "mean_difference": 0.0636, "mean_absolute_difference_as_percent_of_the_mean_size": 8.2, "mean_absolute_difference_in_changes_between_members_as_percent_of_their_mean_size": 26.5}, "RPBE against r²SCAN+rVV10": {"on_each_member's_sign": {"agree": 15, "disagree": 1}, "on_each_pair's_order": {"agree": 79, "disagree": 34, "too_close_to_tell": 7}, "mean_difference": 0.971, "mean_absolute_difference_as_percent_of_the_mean_size": 67.3, "mean_absolute_difference_in_changes_between_members_as_percent_of_their_mean_size": 83.9}}}, {"quantity": "the energy for the atom to leave with its ligands, in eV", "methods_and_checks": ["A model of a step in thermal atomic layer etching. Materials and reagents are varied systematically, so this pair needn't be a known or workable etch. Each value is the energy of its equation's right side less the left, so a large positive one is a very unfavourable step. What isn't in square brackets is a gas. Each gas is the one written molecule, though some would condense or form dimers, as those of Al and Ga do strongly. Plane-wave PAW DFT, with no zero-point terms. Learned potentials proposed the structures, r²SCAN+rVV10 converged them, and any other method is a single point on those. RPBE has no dispersion term, so can put a state that dispersion binds, as it does a large adsorbed molecule, far too high. This sort of step hasn't been checked against measurements on surfaces. With two or more ligands on the atom, one search alone can miss a far lower form. "], "members": [{"member": "CH₃CN", "note": "[Ni with 1 CH₃CN] → [vacancy] + NiCl₂(CH₃CN).", "r²SCAN+rVV10": 3.31, "HSE06-D3(BJ)": 3.15, "rev-vdW-DF2": 2.75, "RPBE": 1.16, "ωB97M-V": 3.38}, {"member": "CNCH₃", "note": "[Ni with 1 CNCH₃] → [vacancy] + NiCl₂(CNCH₃). In r²SCAN+rVV10 another spin of NiCl₂(CNCH₃) lies within 0.3 eV, which the other methods didn't calculate and may prefer.", "r²SCAN+rVV10": 3.22, "HSE06-D3(BJ)": 3.11, "rev-vdW-DF2": 2.65, "RPBE": 1.07, "ωB97M-V": 3.34}, {"member": "CO", "note": "[Ni with 1 CO] → [vacancy] + NiCl₂(CO). In r²SCAN+rVV10 another spin of NiCl₂(CO) lies within 0.3 eV, which the other methods didn't calculate and may prefer.", "r²SCAN+rVV10": 3.3, "HSE06-D3(BJ)": 3.26, "rev-vdW-DF2": 2.67, "RPBE": 1.12, "ωB97M-V": 3.51}, {"member": "DME", "note": "[Ni with 1 DME] → [vacancy] + NiCl₂(DME).", "r²SCAN+rVV10": 3.19, "HSE06-D3(BJ)": 2.97, "rev-vdW-DF2": 2.81, "RPBE": 0.72, "ωB97M-V": 3.3}, {"member": "NH₃", "note": "[Ni with 1 NH₃] → [vacancy] + NiCl₂(NH₃).", "r²SCAN+rVV10": 3.38, "HSE06-D3(BJ)": 3.2, "rev-vdW-DF2": 2.84, "RPBE": 1.25, "ωB97M-V": 3.42}, {"member": "NMe₃", "note": "[Ni with 1 NMe₃] → [vacancy] + NiCl₂(NMe₃).", "r²SCAN+rVV10": 3.23, "HSE06-D3(BJ)": 3.08, "rev-vdW-DF2": 2.73, "RPBE": 0.91, "ωB97M-V": 3.34}, {"member": "N₂H₄", "note": "[Ni with 1 N₂H₄] → [vacancy] + NiCl₂(N₂H₄). With 1 N₂H₄, 1 of the surface's own Cl has gone to a new site, and that state's energy includes this, on which the methods can differ much.", "r²SCAN+rVV10": 3.5, "HSE06-D3(BJ)": 3.34, "rev-vdW-DF2": 2.92}, {"member": "PEt₃", "note": "[Ni with 1 PEt₃] → [vacancy] + NiCl₂(PEt₃). In r²SCAN+rVV10 another spin of NiCl₂(PEt₃) lies within 0.3 eV, which the other methods didn't calculate and may prefer. The Ni ion's spin changes, on which methods differ much. rev-vdW-DF2 is less sure here. Its own record lists a doubt.", "r²SCAN+rVV10": 3.43, "HSE06-D3(BJ)": 3.57, "rev-vdW-DF2": 2.48, "RPBE": 0.64}, {"member": "PF₃", "note": "[Ni with 1 PF₃] → [vacancy] + NiCl₂(PF₃). In r²SCAN+rVV10 another spin of NiCl₂(PF₃) lies within 0.3 eV, which the other methods didn't calculate and may prefer. rev-vdW-DF2 is less sure here.", "r²SCAN+rVV10": 3.43, "HSE06-D3(BJ)": 3.38, "rev-vdW-DF2": 2.81, "RPBE": 1.15, "ωB97M-V": 3.58}, {"member": "PMe₃", "note": "[Ni with 1 PMe₃] → [vacancy] + NiCl₂(PMe₃). In r²SCAN+rVV10 another spin of NiCl₂(PMe₃) lies within 0.3 eV, which the other methods didn't calculate and may prefer. The Ni ion's spin changes, on which methods differ much. rev-vdW-DF2 is less sure here. Its own record lists a doubt.", "r²SCAN+rVV10": 3.34, "HSE06-D3(BJ)": 3.48, "rev-vdW-DF2": 2.4, "RPBE": 0.8, "ωB97M-V": 3.67}, {"member": "SMe₂", "note": "[Ni with 1 SMe₂] → [vacancy] + NiCl₂(SMe₂).", "r²SCAN+rVV10": 3.35, "HSE06-D3(BJ)": 3.25, "rev-vdW-DF2": 2.82, "RPBE": 1.02, "ωB97M-V": 3.47}, {"member": "THF", "note": "[Ni with 1 THF] → [vacancy] + NiCl₂(THF).", "r²SCAN+rVV10": 3.46, "HSE06-D3(BJ)": 3.29, "rev-vdW-DF2": 2.95, "RPBE": 1.13, "ωB97M-V": 3.53}, {"member": "TMEDA", "note": "[Ni with 1 TMEDA] → [vacancy] + NiCl₂(TMEDA).", "r²SCAN+rVV10": 2.82, "HSE06-D3(BJ)": 2.62, "rev-vdW-DF2": 2.44, "RPBE": 0.15, "ωB97M-V": 2.98}, {"member": "dmpe", "note": "[Ni with 1 dmpe] → [vacancy] + NiCl₂(dmpe). In r²SCAN+rVV10 another spin of NiCl₂(dmpe) lies within 0.3 eV, which the other methods didn't calculate and may prefer. The Ni ion's spin changes, on which methods differ much.", "r²SCAN+rVV10": 3.04, "HSE06-D3(BJ)": 3.31, "rev-vdW-DF2": 2.16, "RPBE": 0.06, "ωB97M-V": 3.59}, {"member": "en", "note": "[Ni with 1 en] → [vacancy] + NiCl₂(en).", "r²SCAN+rVV10": 3.27, "HSE06-D3(BJ)": 3.06, "rev-vdW-DF2": 2.85, "RPBE": 0.94, "ωB97M-V": 3.35}, {"member": "py", "note": "[Ni with 1 py] → [vacancy] + NiCl₂(py).", "r²SCAN+rVV10": 3.38, "HSE06-D3(BJ)": 3.21, "rev-vdW-DF2": 2.86, "RPBE": 1.13, "ωB97M-V": 3.43}]}, {"quantity": "the energy of the whole removal from this site, in eV", "methods_and_checks": ["A model of a step in thermal atomic layer etching. Materials and reagents are varied systematically, so this pair needn't be a known or workable etch. Each value is the energy of its equation's right side less the left, so a large positive one is a very unfavourable step. What isn't in square brackets is a gas. Each gas is the one written molecule, though some would condense or form dimers, as those of Al and Ga do strongly. Plane-wave PAW DFT, with no zero-point terms. Learned potentials proposed the structures, r²SCAN+rVV10 converged them, and any other method is a single point on those. RPBE has no dispersion term, so can put a state that dispersion binds, as it does a large adsorbed molecule, far too high. This sort of step hasn't been checked against measurements on surfaces. With two or more ligands on the atom, one search alone can miss a far lower form. "], "members": [{"member": "CH₃CN", "note": "[surface] + CH₃CN → [vacancy] + NiCl₂(CH₃CN).", "r²SCAN+rVV10": 2.4, "HSE06-D3(BJ)": 2.35, "rev-vdW-DF2": 1.95, "RPBE": 0.8, "ωB97M-V": 2.55}, {"member": "CNCH₃", "note": "[surface] + CNCH₃ → [vacancy] + NiCl₂(CNCH₃). In r²SCAN+rVV10 another spin of NiCl₂(CNCH₃) lies within 0.3 eV, which the other methods didn't calculate and may prefer.", "r²SCAN+rVV10": 2.02, "HSE06-D3(BJ)": 2.07, "rev-vdW-DF2": 1.47, "RPBE": 0.32, "ωB97M-V": 2.35}, {"member": "CO", "note": "[surface] + CO → [vacancy] + NiCl₂(CO). In r²SCAN+rVV10 another spin of NiCl₂(CO) lies within 0.3 eV, which the other methods didn't calculate and may prefer.", "r²SCAN+rVV10": 2.54, "HSE06-D3(BJ)": 2.73, "rev-vdW-DF2": 1.89, "RPBE": 0.74, "ωB97M-V": 3.07}, {"member": "DME", "note": "[surface] + DME → [vacancy] + NiCl₂(DME).", "r²SCAN+rVV10": 1.95, "HSE06-D3(BJ)": 1.94, "rev-vdW-DF2": 1.86, "RPBE": 1.04, "ωB97M-V": 1.94}, {"member": "NH₃", "note": "[surface] + NH₃ → [vacancy] + NiCl₂(NH₃).", "r²SCAN+rVV10": 2.11, "HSE06-D3(BJ)": 2.02, "rev-vdW-DF2": 1.7, "RPBE": 0.54, "ωB97M-V": 2.18}, {"member": "NMe₃", "note": "[surface] + NMe₃ → [vacancy] + NiCl₂(NMe₃).", "r²SCAN+rVV10": 1.94, "HSE06-D3(BJ)": 1.91, "rev-vdW-DF2": 1.57, "RPBE": 0.62, "ωB97M-V": 2.01}, {"member": "N₂H₄", "note": "[surface] + N₂H₄ → [vacancy] + NiCl₂(N₂H₄).", "r²SCAN+rVV10": 2.01, "HSE06-D3(BJ)": 2.0, "rev-vdW-DF2": 1.59, "RPBE": 0.51, "ωB97M-V": 2.16}, {"member": "PEt₃", "note": "[surface] + PEt₃ → [vacancy] + NiCl₂(PEt₃). In r²SCAN+rVV10 another spin of NiCl₂(PEt₃) lies within 0.3 eV, which the other methods didn't calculate and may prefer. The Ni ion's spin changes, on which methods differ much. rev-vdW-DF2 is less sure here. Its own record lists a doubt.", "r²SCAN+rVV10": 1.58, "HSE06-D3(BJ)": 1.77, "rev-vdW-DF2": 0.7, "RPBE": -0.01, "ωB97M-V": 2.02}, {"member": "PF₃", "note": "[surface] + PF₃ → [vacancy] + NiCl₂(PF₃). In r²SCAN+rVV10 another spin of NiCl₂(PF₃) lies within 0.3 eV, which the other methods didn't calculate and may prefer. rev-vdW-DF2 is less sure here.", "r²SCAN+rVV10": 2.61, "HSE06-D3(BJ)": 2.72, "rev-vdW-DF2": 2.12, "ωB97M-V": 3.01}, {"member": "PMe₃", "note": "[surface] + PMe₃ → [vacancy] + NiCl₂(PMe₃). In r²SCAN+rVV10 another spin of NiCl₂(PMe₃) lies within 0.3 eV, which the other methods didn't calculate and may prefer. The Ni ion's spin changes, on which methods differ much. rev-vdW-DF2 is less sure here. Its own record lists a doubt.", "r²SCAN+rVV10": 1.7, "HSE06-D3(BJ)": 1.89, "rev-vdW-DF2": 0.81, "RPBE": 0.01, "ωB97M-V": 2.14}, {"member": "SMe₂", "note": "[surface] + SMe₂ → [vacancy] + NiCl₂(SMe₂).", "r²SCAN+rVV10": 2.15, "HSE06-D3(BJ)": 2.13, "rev-vdW-DF2": 1.68, "RPBE": 0.64, "ωB97M-V": 2.34}, {"member": "THF", "note": "[surface] + THF → [vacancy] + NiCl₂(THF).", "r²SCAN+rVV10": 2.36, "HSE06-D3(BJ)": 2.29, "rev-vdW-DF2": 2.03, "RPBE": 1.0, "ωB97M-V": 2.37}, {"member": "TMEDA", "note": "[surface] + TMEDA → [vacancy] + NiCl₂(TMEDA).", "r²SCAN+rVV10": 0.93, "HSE06-D3(BJ)": 0.93, "rev-vdW-DF2": 0.78, "RPBE": 0.11, "ωB97M-V": 0.97}, {"member": "dmpe", "note": "[surface] + dmpe → [vacancy] + NiCl₂(dmpe). In r²SCAN+rVV10 another spin of NiCl₂(dmpe) lies within 0.3 eV, which the other methods didn't calculate and may prefer. The Ni ion's spin changes, on which methods differ much.", "r²SCAN+rVV10": 0.28, "HSE06-D3(BJ)": 0.64, "rev-vdW-DF2": -0.52, "RPBE": -1.1, "ωB97M-V": 0.98}, {"member": "en", "note": "[surface] + en → [vacancy] + NiCl₂(en).", "r²SCAN+rVV10": 1.04, "HSE06-D3(BJ)": 0.99, "rev-vdW-DF2": 0.85, "RPBE": -0.04, "ωB97M-V": 1.12}, {"member": "py", "note": "[surface] + pyridine → [vacancy] + NiCl₂(py).", "r²SCAN+rVV10": 1.95, "HSE06-D3(BJ)": 1.86, "rev-vdW-DF2": 1.56, "RPBE": 0.52, "ωB97M-V": 2.01}]}, {"quantity": "the energy of the whole removal from the bulk crystal, in eV", "methods_and_checks": ["A model of a step in thermal atomic layer etching. Materials and reagents are varied systematically, so this pair needn't be a known or workable etch. Each value is the energy of its equation's right side less the left, so a large positive one is a very unfavourable step. What isn't in square brackets is a gas. Each gas is the one written molecule, though some would condense or form dimers, as those of Al and Ga do strongly. Plane-wave PAW DFT, with no zero-point terms. Learned potentials proposed the structures, r²SCAN+rVV10 converged them, and any other method is a single point on those. RPBE has no dispersion term, so can put a state that dispersion binds, as it does a large adsorbed molecule, far too high. This sort of step hasn't been checked against measurements on surfaces. With two or more ligands on the atom, one search alone can miss a far lower form. "], "members": [{"member": "CH₃CN", "note": "[Ni's share of the crystal] + CH₃CN → NiCl₂(CH₃CN).", "r²SCAN+rVV10": 1.59, "HSE06-D3(BJ)": 1.61, "rev-vdW-DF2": 1.23, "RPBE": 0.3, "ωB97M-V": 1.7}, {"member": "CNCH₃", "note": "[Ni's share of the crystal] + CNCH₃ → NiCl₂(CNCH₃). In r²SCAN+rVV10 another spin of NiCl₂(CNCH₃) lies within 0.3 eV, which the other methods didn't calculate and may prefer.", "r²SCAN+rVV10": 1.21, "HSE06-D3(BJ)": 1.32, "rev-vdW-DF2": 0.76, "RPBE": -0.18, "ωB97M-V": 1.51}, {"member": "CO", "note": "[Ni's share of the crystal] + CO → NiCl₂(CO). In r²SCAN+rVV10 another spin of NiCl₂(CO) lies within 0.3 eV, which the other methods didn't calculate and may prefer.", "r²SCAN+rVV10": 1.73, "HSE06-D3(BJ)": 1.98, "rev-vdW-DF2": 1.18, "RPBE": 0.24, "ωB97M-V": 2.22}, {"member": "DME", "note": "[Ni's share of the crystal] + DME → NiCl₂(DME).", "r²SCAN+rVV10": 1.14, "HSE06-D3(BJ)": 1.2, "rev-vdW-DF2": 1.14, "RPBE": 0.54, "ωB97M-V": 1.09}, {"member": "NH₃", "note": "[Ni's share of the crystal] + NH₃ → NiCl₂(NH₃).", "r²SCAN+rVV10": 1.3, "HSE06-D3(BJ)": 1.28, "rev-vdW-DF2": 0.99, "RPBE": 0.04, "ωB97M-V": 1.33}, {"member": "NMe₃", "note": "[Ni's share of the crystal] + NMe₃ → NiCl₂(NMe₃).", "r²SCAN+rVV10": 1.13, "HSE06-D3(BJ)": 1.17, "rev-vdW-DF2": 0.85, "RPBE": 0.12, "ωB97M-V": 1.17}, {"member": "N₂H₄", "note": "[Ni's share of the crystal] + N₂H₄ → NiCl₂(N₂H₄).", "r²SCAN+rVV10": 1.2, "HSE06-D3(BJ)": 1.26, "rev-vdW-DF2": 0.87, "RPBE": 0.01, "ωB97M-V": 1.32}, {"member": "PEt₃", "note": "[Ni's share of the crystal] + PEt₃ → NiCl₂(PEt₃). In r²SCAN+rVV10 another spin of NiCl₂(PEt₃) lies within 0.3 eV, which the other methods didn't calculate and may prefer. The Ni ion's spin changes, on which methods differ much. Its own record lists a doubt.", "r²SCAN+rVV10": 0.77, "HSE06-D3(BJ)": 1.02, "rev-vdW-DF2": -0.02, "RPBE": -0.52, "ωB97M-V": 1.17}, {"member": "PF₃", "note": "[Ni's share of the crystal] + PF₃ → NiCl₂(PF₃). In r²SCAN+rVV10 another spin of NiCl₂(PF₃) lies within 0.3 eV, which the other methods didn't calculate and may prefer. rev-vdW-DF2 is less sure here.", "r²SCAN+rVV10": 1.8, "HSE06-D3(BJ)": 1.98, "rev-vdW-DF2": 1.4, "RPBE": 0.51, "ωB97M-V": 2.17}, {"member": "PMe₃", "note": "[Ni's share of the crystal] + PMe₃ → NiCl₂(PMe₃). In r²SCAN+rVV10 another spin of NiCl₂(PMe₃) lies within 0.3 eV, which the other methods didn't calculate and may prefer. The Ni ion's spin changes, on which methods differ much. Its own record lists a doubt.", "r²SCAN+rVV10": 0.89, "HSE06-D3(BJ)": 1.15, "rev-vdW-DF2": 0.09, "RPBE": -0.49, "ωB97M-V": 1.3}, {"member": "SMe₂", "note": "[Ni's share of the crystal] + SMe₂ → NiCl₂(SMe₂).", "r²SCAN+rVV10": 1.34, "HSE06-D3(BJ)": 1.39, "rev-vdW-DF2": 0.96, "RPBE": 0.14, "ωB97M-V": 1.49}, {"member": "THF", "note": "[Ni's share of the crystal] + THF → NiCl₂(THF).", "r²SCAN+rVV10": 1.55, "HSE06-D3(BJ)": 1.55, "rev-vdW-DF2": 1.31, "RPBE": 0.49, "ωB97M-V": 1.52}, {"member": "TMEDA", "note": "[Ni's share of the crystal] + TMEDA → NiCl₂(TMEDA).", "r²SCAN+rVV10": 0.12, "HSE06-D3(BJ)": 0.19, "rev-vdW-DF2": 0.06, "RPBE": -0.39, "ωB97M-V": 0.12}, {"member": "dmpe", "note": "[Ni's share of the crystal] + dmpe → NiCl₂(dmpe). In r²SCAN+rVV10 another spin of NiCl₂(dmpe) lies within 0.3 eV, which the other methods didn't calculate and may prefer. The Ni ion's spin changes, on which methods differ much.", "r²SCAN+rVV10": -0.53, "HSE06-D3(BJ)": -0.1, "rev-vdW-DF2": -1.24, "RPBE": -1.6, "ωB97M-V": 0.14}, {"member": "en", "note": "[Ni's share of the crystal] + en → NiCl₂(en).", "r²SCAN+rVV10": 0.23, "HSE06-D3(BJ)": 0.25, "rev-vdW-DF2": 0.14, "RPBE": -0.54, "ωB97M-V": 0.28}, {"member": "py", "note": "[Ni's share of the crystal] + pyridine → NiCl₂(py).", "r²SCAN+rVV10": 1.14, "HSE06-D3(BJ)": 1.12, "rev-vdW-DF2": 0.84, "RPBE": 0.01, "ωB97M-V": 1.17}], "agreement": {"margin": 0.03, "all methods but RPBE": {"on_each_member's_sign": {"agree": 14, "disagree": 1, "too_close_to_tell": 1}, "on_each_pair's_order": {"agree": 85, "disagree": 21, "too_close_to_tell": 14}}, "all methods": {"on_each_member's_sign": {"agree": 8, "disagree": 6, "too_close_to_tell": 2}, "on_each_pair's_order": {"agree": 75, "disagree": 28, "too_close_to_tell": 17}}, "HSE06-D3(BJ) against r²SCAN+rVV10": {"on_each_member's_sign": {"agree": 16, "disagree": 0}, "on_each_pair's_order": {"agree": 111, "disagree": 1, "too_close_to_tell": 8}, "mean_difference": 0.11, "mean_absolute_difference_as_percent_of_the_mean_size": 10.4, "mean_absolute_difference_in_changes_between_members_as_percent_of_their_mean_size": 20.4}, "rev-vdW-DF2 against r²SCAN+rVV10": {"on_each_member's_sign": {"agree": 15, "disagree": 0, "too_close_to_tell": 1}, "on_each_pair's_order": {"agree": 100, "disagree": 12, "too_close_to_tell": 8}, "mean_difference": -0.378, "mean_absolute_difference_as_percent_of_the_mean_size": 34.2, "mean_absolute_difference_in_changes_between_members_as_percent_of_their_mean_size": 40.2}, "ωB97M-V against r²SCAN+rVV10": {"on_each_member's_sign": {"agree": 15, "disagree": 1}, "on_each_pair's_order": {"agree": 101, "disagree": 6, "too_close_to_tell": 13}, "mean_difference": 0.193, "mean_absolute_difference_as_percent_of_the_mean_size": 18.4, "mean_absolute_difference_in_changes_between_members_as_percent_of_their_mean_size": 35.8}, "RPBE against r²SCAN+rVV10": {"on_each_member's_sign": {"agree": 9, "disagree": 5, "too_close_to_tell": 2}, "on_each_pair's_order": {"agree": 91, "disagree": 17, "too_close_to_tell": 12}, "mean_difference": -1.12, "mean_absolute_difference_as_percent_of_the_mean_size": 101.5, "mean_absolute_difference_in_changes_between_members_as_percent_of_their_mean_size": 45.4}}}]}